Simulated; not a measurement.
{"material": "P6₃/mcm Sc₅Si₃(0001) on R-3c Al₂O₃(0001)", "family": "metals on semiconductors and insulators", "design": {"substrate": "Al2O3", "film": "Sc5Si3", "fit": 1}, "method": "One abrupt interface between two stoichiometric slabs in vacuum, at 0 K, with the film strained to the substrate. Indices are on the axes of each space group's standard setting. Each crystal was relaxed beforehand in r²SCAN+rVV10 in VASP. The learned potential PET-MAD ranked its faces and endings, and with D3 chose the arrangement, and but for magnetic metals and some other magnets set the film's thinning and inner displacements and each slab's far face, which DFT holds as they are. r²SCAN+rVV10 in our DFT code (PAW, 480 eV, dipole correction) relaxed up to 6 Å on each side of the interface, and the same atoms of each slab alone, for up to three pairs of endings. The values are those of the pair with the highest work of separation less the cost of its two cuts, which is the potential's less what the bare slabs gain in DFT. Band edges are those of the unstrained bulk crystals in HSE06, plus any spin–orbit shift from r²SCAN in VASP, lined up by the atoms' potentials in each slab's middle, and followed to the interface along any field there.", "check_against_measurements": {"summary": "The barriers were compared with published measurements on 249 pairs, whatever face was measured and with a pair's two barriers related by its measured gap, and were 0.45 eV off for electrons and 0.53 for holes (root mean square), with the largest misses on wide gaps. Their differences between two substrates under one metal beat predicting none, though for electrons only narrowly without the gaps of over 5 eV, but those between two metals on one substrate didn't: they were 0.44 eV off against 0.38, though 70% of those measured at 0.2 eV or more had the right sign. The works were compared with those of 62 pairs, mostly from liquid drops on ceramics or glass and then raised by 28% (the median by which the solid metals' calculated surface energies exceed their liquids' measured surface tensions), and were 0.76 J/m² too high on average, most of all on nitrides, SiC and diamond, and their differences were worse than predicting none (1.04 against 0.54 J/m²). The dipole is unchecked. Where two metals' barriers were calculated to differ by 0.65 eV or more, the measured difference was typically a third of that, so a ranking of metals is the calculation's, and may not hold in real contacts. The 25 electron barriers that were calculated at 0.6 eV or less, with 1.5 eV or more for holes, were 0.5 eV too low on average. About a fifth of the library was added after this comparison: most of its magnets, ordered alloys and semimetals, every crystal of over 24 atoms, and those with Pr, Nd or a noble gas. Eleven electron barriers with those metals, seven of them Cr's, were then 0.77 eV off, or 0.43 without Cr on BN, which was 2.2 eV too low. Three more were stopped unfinished.", "properties": {"electron barrier": {"bar": "missed, with an error in a change of substrate of 0.63 eV, against a bar of 0.40 and 1.31 for predicting no change", "least_change_taken_as_resolved": "0.65 eV"}, "hole barrier": {"bar": "missed, with an error in a change of substrate of 0.80 eV, against a bar of 0.40 and 1.71 for predicting no change", "least_change_taken_as_resolved": "0.8 eV"}}, "failed": {"a barrier's change between two metals on one substrate": "an error of 0.44 eV, against a bar of 0.40 and 0.38 for predicting no change", "work of separation": "an error in a change of 1.04 J/m², against a bar of 0.45 and 0.54 for predicting no change"}}, "known_limit": "Against measurements of liquid metals on crystals with a gap, this method's works of separation did worse than predicting no change. They are those of ideal, clean faces, and can be many times the measured ones, above all on diamond, SiC and nitrides. Our DFT code often warns that a k-mesh, which is shifted off Γ, lacks the crystal's symmetry. For 107 bulk crystals with that warning, the HSE06 gaps were within 0.1 eV of VASP's. Its effect on the slabs is untested.", "warnings": ["Nothing tests how far the two crystals would react in time, or whether this interface could be grown. Other faces, endings or oxygen contents can give very different values."], "substrate": {"formula": "Al2O3", "space_group": "R-3c", "lattice_lengths_A": [4.749, 4.749, 12.952], "face": "(0001)", "cells_in_the_ending": 1, "outer_planes_before_relaxing": "Al, O₃ at 0.8 Å, Al at 1.7 Å, Al at 2.2 Å", "on_the_relaxed_bare_face": "each element's outermost atom lies at a depth of 0.0 Å for Al and 0.2 Å for O", "hse06_gap_eV": 8.2, "r2scan_rvv10_gap_without_spin_orbit_coupling_eV": 7.18, "spin_orbit_coupling_included": false, "bare_ionisation_energy_eV": 7.6, "bare_electron_affinity_eV": -0.59}, "film": {"formula": "Sc5Si3", "space_group": "P6_3/mcm", "lattice_lengths_A": [7.882, 7.882, 5.826], "face": "(0001)", "cells_in_the_ending": 1, "outer_planes_before_relaxing": "Sc₂, Sc₃Si₃ at 1.5 Å, Sc₂ at 2.9 Å", "on_the_relaxed_bare_face": "each element's outermost atom lies at a depth of 0.0 Å for Sc and 1.2 Å for Si", "note": "The lattice lengths are the unstrained crystal's, and the bare levels the strained film's.", "bare_work_function_eV": 2.44}, "fit": "1 cell of Sc₅Si₃(0001) on 3 of Al₂O₃(0001), with [11-20] along [10-10], in 58.6 Å² and 152 atoms; the film is strained by +4.4% and +4.4% in the plane and −1.8% along its normal", "values": {"electron_barrier_eV": 3.22, "hole_barrier_eV": 4.97, "work_of_separation_J_per_m2": 2.86, "shortest_distance_across_A": 2.19, "interface_dipole_eV": -0.19}, "standard_errors": {}, "definitions": {"electron_barrier_eV": "The substrate's conduction edge less the Fermi level.", "hole_barrier_eV": "The Fermi level less the substrate's valence edge.", "work_of_separation_J_per_m2": "The energy to part the interface into two relaxed slabs, with the film still strained.", "shortest_distance_across_A": "The shortest distance between an atom of the substrate and one of the film.", "interface_dipole_eV": "How far joining raises the film's levels against the substrate's, from where a common vacuum level puts them."}, "search": ["the learned potential PET-MAD, with D3's dispersion, relaxed 64 placings of 3 pairs of endings, and has a work of separation of 2.92 J/m² for this one", "Al₂O₃ ends, before relaxing and in one cell of its face, in Al, O₃ at 0.8 Å, Al at 1.7 Å, Al at 2.2 Å", "Sc₅Si₃ ends, before relaxing and in one cell of its face, in Sc₂, Sc₃Si₃ at 1.5 Å, Sc₂ at 2.9 Å"], "other_endings": ["in the same DFT with Sc₅Si₃ ending in Sc, Sc₃Si₃ at 1.5 Å, Sc₂ at 2.9 Å (the cut goes through a plane of Sc₂, and leaves it partly filled, with Sc), which ranks 0.47 J/m² behind: electron barrier 4.03 eV, hole barrier 4.17 eV, dipole −0.52 eV and work of separation 2.36 J/m², with a bare work function of 2.91 eV for Sc₅Si₃ and Sc–O nearest across (its joined cell's furthest atom, of Al, moved 0.28 Å)", "in the same DFT with Sc₅Si₃ ending in Sc₃Si₃, Sc₂ at 1.5 Å, Sc₃Si₃ at 2.9 Å, which ranks 0.51 J/m² behind: electron barrier 3.24 eV, hole barrier 4.96 eV, dipole +1.60 eV and work of separation 2.35 J/m², with a bare work function of 4.25 eV for Sc₅Si₃ and Sc–O nearest across (its joined cell's furthest atom, of Sc, moved 0.95 Å)"], "bonding": "shortest distance across 2.19 Å (Sc–O, the film's atom first); contacts within 1.17 times their covalent radii and 0.7 Å of both atoms' shortest: Sc–O 10.2 per nm² at 2.19–2.20 Å, Si–Al 5.1 per nm² at 2.51 Å", "structure": {"cell_A": [[0.0, 8.226, 0.0], [-7.124, -4.113, 0.0], [0.0, 0.0, 40.32]], "symbols": "Al O O O Al Al O O O Al Al O O O Al Al O O O Al Al O O O Al Al O O O Al Al O O O Al Al O O O Al Al O O O Al Al O O O Al Al O O O Al Al O O O Al Al O O O Al Al O O O Al Al O O O Al Al O O O Al Al O O O Al Al O O O Al Al O O O Al Al O O O Al Al O O O Al Al O O O Al Al O O O Al Al O O O Al Sc Sc Sc Si Si Si Sc Sc Sc Sc Sc Si Si Si Sc Sc Sc Sc Sc Si Si Si Sc Sc Sc Sc Sc Si Si Si Sc Sc", "substrate_atoms": 120, "positions_from_the_learned_potential_A": [[-4.75, 2.74, 6.79], [-3.95, 1.27, 6.98], [-3.87, 4.17, 6.98], [-1.68, 2.78, 6.98], [-2.37, 1.37, 7.87], [-7.12, 4.11, 8.13], [-3.11, 0.09, 9.13], [-0.9, 1.37, 9.13], [-3.11, 2.65, 9.13], [-4.75, 2.74, 10.01], [-2.37, 1.37, 10.46], [-4.02, 4.0, 11.31], [-6.2, 2.74, 11.31], [-4.02, 1.48, 11.31], [-2.37, 4.11, 12.15], [-4.75, 2.74, 12.63], [-3.1, 2.85, 13.47], [-5.67, 4.11, 13.47], [-0.73, 1.26, 13.47], [-2.37, 1.37, 14.3], [-4.75, 0.0, 14.79], [-1.65, 2.63, 15.62], [-3.83, 1.37, 15.62], [-1.65, 0.11, 15.62], [-4.75, 2.74, 16.46], [-2.37, 1.37, 16.95], [-5.48, 1.48, 17.78], [-3.29, 2.74, 17.78], [-5.48, 4.0, 17.78], [-2.37, 4.12, 18.6], [-4.76, 2.73, 19.1], [-4.01, 1.25, 19.93], [-3.85, 4.11, 19.95], [-1.66, 2.85, 19.93], [-2.37, 1.37, 20.78], [-4.73, -0.01, 21.21], [-3.09, 0.07, 22.09], [-0.89, 1.41, 22.09], [-3.14, 2.64, 22.09], [-4.84, 2.68, 22.73], [-7.12, -1.37, 6.79], [-6.32, -2.84, 6.98], [-6.25, 0.06, 6.98], [-4.05, -1.33, 6.98], [-4.75, 5.48, 7.87], [-2.37, 4.11, 8.13], [-5.49, 4.2, 9.13], [-3.27, 5.48, 9.13], [-5.49, -1.46, 9.13], [-7.12, -1.37, 10.01], [-4.75, -2.74, 10.46], [-6.4, -0.11, 11.31], [-1.45, 2.74, 11.31], [-6.4, -2.63, 11.31], [-4.75, -0.0, 12.15], [-7.12, -1.37, 12.63], [-5.48, -1.26, 13.47], [-0.92, 4.11, 13.47], [-3.1, 5.37, 13.47], [-4.75, 5.48, 14.3], [-7.12, 4.11, 14.79], [-4.02, -1.48, 15.62], [-6.2, -2.74, 15.62], [-4.02, 4.22, 15.62], [-0.0, 2.74, 16.46], [-4.75, 5.48, 16.95], [-0.73, 1.48, 17.78], [-5.67, -1.37, 17.78], [-0.73, 4.0, 17.78], [-4.75, 0.0, 18.6], [-0.0, 2.76, 19.1], [-6.38, -2.84, 19.95], [-6.22, -0.0, 19.97], [-4.01, -1.28, 19.95], [-4.75, -2.74, 20.8], [-0.0, 0.02, 21.21], [-5.52, 4.22, 22.13], [-3.27, 5.45, 22.13], [-5.46, -1.45, 22.13], [-0.01, 2.85, 22.73], [-2.37, -1.37, 6.79], [-1.57, 5.38, 6.98], [-1.5, 0.06, 6.98], [-6.43, 2.78, 6.98], [-7.12, 1.37, 7.87], [-4.75, -0.0, 8.13], [-0.74, 4.2, 9.13], [-5.65, 1.37, 9.13], [-0.74, 6.76, 9.13], [-2.37, 6.85, 10.01], [-0.0, 5.48, 10.46], [-1.65, -0.11, 11.31], [-3.83, -1.37, 11.31], [-1.65, 5.6, 11.31], [-0.0, 8.23, 12.15], [-2.37, 6.85, 12.63], [-0.73, 6.97, 13.47], [-3.29, -0.0, 13.47], [-5.48, 1.26, 13.47], [-0.0, 5.48, 14.3], [-2.37, 4.11, 14.79], [-6.4, 2.63, 15.62], [-1.45, 5.48, 15.62], [-6.4, 0.11, 15.62], [-2.37, 6.85, 16.46], [-7.12, 1.37, 16.95], [-3.1, 5.6, 17.78], [-0.92, 6.85, 17.78], [-3.1, -0.11, 17.78], [-7.12, 4.11, 18.6], [-2.36, 6.85, 19.1], [-1.65, 5.39, 19.97], [-1.45, 0.02, 19.93], [-6.39, 2.85, 19.97], [-7.12, 1.37, 20.96], [-2.39, 4.1, 21.21], [-0.85, 4.23, 22.11], [-5.61, 1.27, 22.11], [-0.66, 6.85, 22.11], [-2.28, 6.81, 22.73], [-1.88, 6.56, 33.51], [-7.12, -0.81, 33.51], [-5.25, 2.44, 33.51], [-4.48, -0.17, 33.52], [-7.12, -3.81, 33.52], [-2.64, 3.95, 33.53], [-2.37, 1.36, 32.47], [-4.75, 5.47, 32.47], [-5.34, 0.33, 30.83], [-0.0, 7.54, 30.83], [-1.8, 4.44, 30.84], [-2.76, -1.16, 30.85], [-0.0, 2.29, 30.85], [-4.37, 2.95, 30.85], [-4.75, 5.48, 29.45], [-2.37, 1.36, 29.45], [-1.77, 6.49, 28.04], [-7.12, -0.67, 28.04], [-5.36, 2.38, 28.04], [-4.36, -0.23, 28.0], [-0.0, 0.44, 28.01], [-2.76, 3.88, 28.01], [-2.38, 1.36, 26.61], [-4.75, 5.47, 26.62], [-5.36, 0.37, 25.4], [-0.02, 7.51, 25.4], [-1.74, 4.45, 25.4], [-2.83, -1.12, 25.19], [-7.11, -1.9, 25.19], [-4.3, 3.01, 25.19], [-4.75, 5.48, 23.72], [-2.37, 1.37, 23.68]], "relaxed_positions_A": [[-4.75, 2.74, 6.79], [-3.95, 1.27, 6.98], [-3.87, 4.17, 6.98], [-1.68, 2.78, 6.98], [-2.37, 1.37, 7.87], [-7.12, 4.11, 8.13], [-3.11, 0.09, 9.13], [-0.9, 1.37, 9.13], [-3.11, 2.65, 9.13], [-4.75, 2.74, 10.01], [-2.37, 1.37, 10.46], [-4.02, 4.0, 11.31], [-6.2, 2.74, 11.31], [-4.02, 1.48, 11.31], [-2.37, 4.11, 12.15], [-4.75, 2.74, 12.63], [-3.1, 2.85, 13.47], [-5.67, 4.11, 13.47], [-0.73, 1.26, 13.47], [-2.37, 1.37, 14.3], [-4.75, 0.0, 14.79], [-1.65, 2.63, 15.62], [-3.83, 1.37, 15.62], [-1.65, 0.11, 15.62], [-4.75, 2.74, 16.46], [-2.37, 1.37, 16.95], [-5.48, 1.48, 17.78], [-3.29, 2.74, 17.78], [-5.48, 4.0, 17.78], [-2.37, 4.12, 18.62], [-4.76, 2.73, 19.11], [-4.01, 1.25, 19.93], [-3.85, 4.11, 19.96], [-1.66, 2.84, 19.93], [-2.37, 1.37, 20.81], [-4.73, -0.0, 21.22], [-3.1, 0.07, 22.09], [-0.89, 1.39, 22.09], [-3.13, 2.64, 22.09], [-4.83, 2.69, 22.74], [-7.12, -1.37, 6.79], [-6.32, -2.84, 6.98], [-6.25, 0.06, 6.98], [-4.05, -1.33, 6.98], [-4.75, 5.48, 7.87], [-2.37, 4.11, 8.13], [-5.49, 4.2, 9.13], [-3.27, 5.48, 9.13], [-5.49, -1.46, 9.13], [-7.12, -1.37, 10.01], [-4.75, -2.74, 10.46], [-6.4, -0.11, 11.31], [-1.45, 2.74, 11.31], [-6.4, -2.63, 11.31], [-4.75, 0.0, 12.15], [-7.12, -1.37, 12.63], [-5.48, -1.26, 13.47], [-0.92, 4.11, 13.47], [-3.1, 5.37, 13.47], [-4.75, 5.48, 14.3], [-7.12, 4.11, 14.79], [-4.02, -1.48, 15.62], [-6.2, -2.74, 15.62], [-4.02, 4.22, 15.62], [0.0, 2.74, 16.46], [-4.75, 5.48, 16.95], [-0.73, 1.48, 17.78], [-5.67, -1.37, 17.78], [-0.73, 4.0, 17.78], [-4.75, 0.0, 18.62], [-0.0, 2.76, 19.11], [-6.39, -2.84, 19.96], [-6.21, -0.0, 19.97], [-4.01, -1.28, 19.96], [-4.75, -2.74, 20.83], [-0.0, 0.02, 21.22], [-5.52, 4.22, 22.13], [-3.27, 5.44, 22.13], [-5.46, -1.44, 22.13], [-0.01, 2.83, 22.74], [-2.37, -1.37, 6.79], [-1.57, 5.38, 6.98], [-1.5, 0.06, 6.98], [-6.43, 2.78, 6.98], [-7.12, 1.37, 7.87], [-4.75, -0.0, 8.13], [-0.74, 4.2, 9.13], [-5.65, 1.37, 9.13], [-0.74, 6.76, 9.13], [-2.37, 6.85, 10.01], [-0.0, 5.48, 10.46], [-1.65, -0.11, 11.31], [-3.83, -1.37, 11.31], [-1.65, 5.6, 11.31], [0.0, 8.23, 12.15], [-2.37, 6.85, 12.63], [-0.73, 6.97, 13.47], [-3.29, 0.0, 13.47], [-5.48, 1.26, 13.47], [0.0, 5.48, 14.3], [-2.37, 4.11, 14.79], [-6.4, 2.63, 15.62], [-1.45, 5.48, 15.62], [-6.4, 0.11, 15.62], [-2.37, 6.85, 16.46], [-7.12, 1.37, 16.95], [-3.1, 5.6, 17.78], [-0.92, 6.85, 17.78], [-3.1, -0.11, 17.78], [-7.12, 4.11, 18.62], [-2.36, 6.85, 19.11], [-1.64, 5.38, 19.97], [-1.46, 0.02, 19.93], [-6.39, 2.85, 19.97], [-7.12, 1.37, 20.98], [-2.39, 4.1, 21.22], [-0.84, 4.22, 22.11], [-5.61, 1.28, 22.11], [-0.68, 6.84, 22.11], [-2.29, 6.81, 22.74], [-1.87, 6.56, 33.55], [-7.11, -0.81, 33.55], [-5.24, 2.44, 33.54], [-4.47, -0.17, 33.55], [-7.11, -3.81, 33.56], [-2.63, 3.95, 33.56], [-2.36, 1.36, 32.51], [-4.74, 5.47, 32.51], [-5.33, 0.33, 30.87], [0.01, 7.54, 30.87], [-1.79, 4.44, 30.87], [-2.75, -1.16, 30.88], [0.01, 2.29, 30.88], [-4.36, 2.95, 30.88], [-4.74, 5.48, 29.49], [-2.36, 1.36, 29.49], [-1.77, 6.5, 28.05], [-7.12, -0.69, 28.05], [-5.34, 2.39, 28.06], [-4.36, -0.22, 28.05], [0.0, 0.45, 28.05], [-2.76, 3.88, 28.05], [-2.37, 1.37, 26.62], [-4.75, 5.48, 26.62], [-5.3, 0.33, 25.43], [-0.01, 7.59, 25.41], [-1.82, 4.42, 25.41], [-2.77, -1.14, 25.19], [-7.13, -1.84, 25.19], [-4.35, 2.97, 25.19], [-4.75, 5.48, 23.75], [-2.37, 1.37, 23.71]], "largest_force_eV_per_A": 0.063}, "run_times": ["structure search with the learned potential PET-MAD and D3 (152 atoms): 636 s on 16 vCPUs (AMD EPYC).", "r²SCAN+rVV10 potentials and edges of a bulk crystal in our DFT code (10 atoms): 8 s on 16 vCPUs (AMD EPYC).", "HSE06 band edges of a bulk crystal in our DFT code (10 atoms): 20 s on 16 vCPUs (Intel Xeon).", "r²SCAN+rVV10 relaxation of a slab in our DFT code, 7 runs (32 to 152 atoms): 28 to 385 s each on 16 vCPUs (AMD EPYC, Intel Xeon).", "r²SCAN+rVV10 single point of a slab in our DFT code, 7 runs (32 to 152 atoms): 67 to 766 s each on 16 vCPUs (Intel Xeon)."]}